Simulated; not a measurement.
{"formula": "Sr3MgGe2O8", "space_group": "C2/c", "property": "Bader charges", "method": {"name": "r²SCAN, with Bader's analysis of the density", "program": "our DFT code", "known_error": "In our tests on over 100 crystals, our DFT code's and VASP's mean charges of an element differed by 0.01 e in the median, and by about 0.3 e at most, in perchlorates, where our DFT code's match a calculation with all the electrons."}, "notes": ["Sites are numbered by element in the order of the structure's list, and are given only where an element's atoms differ by 0.05 e or more.", "A Bader charge is not an oxidation state: in a salt it's usually smaller, and in an alloy it also counts how the atoms share the space.", "Our own script averages the atoms' charges, and gives any maximum of the density on a bond between two like atoms of a non-metal or metalloid to those atoms.", "The remaining notes are on the crystal's structure and ground state.", "The gap in r²SCAN is typically 20 to 30% too narrow, by our tests."], "values": {"mean_charges_e": {"Sr": 1.63, "Mg": 1.77, "Ge": 2.39, "O": -1.43}, "charges_of_unlike_sites_e": {"O1": -1.43, "O2": -1.47, "O3": -1.38, "O4": -1.45}, "mean_basin_volumes_Å3": {"Sr": 16.5, "Mg": 4.6, "Ge": 7.6, "O": 15.0}}, "structure": {"cell": {"a": 9.614, "b": 5.608, "c": 14.072, "beta": 90.97}, "sites": [["Sr", "4e", 0, 0.0624, 0.25], ["Sr", "8f", 0.1732, 0.4804, 0.5846], ["Mg", "4a", 0, 0, 0], ["Ge", "8f", 0.1592, 0.4819, 0.8616], ["O", "8f", 0.0609, 0.2234, 0.8812], ["O", "8f", 0.0748, 0.2878, 0.4259], ["O", "8f", 0.1784, 0.4051, 0.2484], ["O", "8f", 0.1826, 0.0507, 0.075]], "relaxed_in": "r²SCAN", "starting_structure": "a guess, made by putting other elements into another crystal's structure, and relaxing or resizing it with learned potentials"}, "ground_state": {"method": "r²SCAN", "program": "our DFT code", "energy_above_hull_meV_per_atom": 1, "magnetic_order": "none"}, "run_times": {"this_property": ["Our DFT code, r²SCAN single point with Bader charges (28 atoms, 120 k-points): 11 s on 16 vCPUs (AMD EPYC)."]}}